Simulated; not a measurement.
{"material": "P2₁3 CoSi(110) on Pnma Ca₂Ge(011)", "family": "metals on semiconductors and insulators", "design": {"substrate": "Ca2Ge", "film": "CoSi", "fit": 1}, "method": "One abrupt interface between two stoichiometric slabs in vacuum, at 0 K, with the film strained to the substrate. Indices are on the axes of each space group's standard setting. Each crystal was relaxed beforehand in r²SCAN+rVV10 in VASP. The learned potential PET-MAD ranked its faces and endings, and with D3 chose the arrangement, and but for magnetic metals and some other magnets set the film's thinning and inner displacements and each slab's far face, which DFT holds as they are. r²SCAN+rVV10 in our DFT code (PAW, 480 eV, dipole correction) relaxed up to 6 Å on each side of the interface, and the same atoms of each slab alone, for up to three pairs of endings. The values are those of the pair with the highest work of separation less the cost of its two cuts, which is the potential's less what the bare slabs gain in DFT. Band edges are those of the unstrained bulk crystals in HSE06, plus any spin–orbit shift from r²SCAN in VASP, lined up by the atoms' potentials in each slab's middle, and followed to the interface along any field there.", "check_against_measurements": {"summary": "The barriers were compared with published measurements on 249 pairs, whatever face was measured and with a pair's two barriers related by its measured gap, and were 0.45 eV off for electrons and 0.53 for holes (root mean square), with the largest misses on wide gaps. Their differences between two substrates under one metal beat predicting none, though for electrons only narrowly without the gaps of over 5 eV, but those between two metals on one substrate didn't: they were 0.44 eV off against 0.38, though 70% of those measured at 0.2 eV or more had the right sign. The works were compared with those of 62 pairs, mostly from liquid drops on ceramics or glass and then raised by 28% (the median by which the solid metals' calculated surface energies exceed their liquids' measured surface tensions), and were 0.76 J/m² too high on average, most of all on nitrides, SiC and diamond, and their differences were worse than predicting none (1.04 against 0.54 J/m²). The dipole is unchecked. Where two metals' barriers were calculated to differ by 0.65 eV or more, the measured difference was typically a third of that, so a ranking of metals is the calculation's, and may not hold in real contacts. The 25 electron barriers that were calculated at 0.6 eV or less, with 1.5 eV or more for holes, were 0.5 eV too low on average. About a fifth of the library was added after this comparison: most of its magnets, ordered alloys and semimetals, every crystal of over 24 atoms, and those with Pr, Nd or a noble gas. Eleven electron barriers with those metals, seven of them Cr's, were then 0.77 eV off, or 0.43 without Cr on BN, which was 2.2 eV too low. Three more were stopped unfinished.", "properties": {"electron barrier": {"bar": "missed, with an error in a change of substrate of 0.63 eV, against a bar of 0.40 and 1.31 for predicting no change", "least_change_taken_as_resolved": "0.65 eV"}, "hole barrier": {"bar": "missed, with an error in a change of substrate of 0.80 eV, against a bar of 0.40 and 1.71 for predicting no change", "least_change_taken_as_resolved": "0.8 eV"}}, "failed": {"a barrier's change between two metals on one substrate": "an error of 0.44 eV, against a bar of 0.40 and 0.38 for predicting no change", "work of separation": "an error in a change of 1.04 J/m², against a bar of 0.45 and 0.54 for predicting no change"}}, "known_limit": "Against measurements of liquid metals on crystals with a gap, this method's works of separation did worse than predicting no change. They are those of ideal, clean faces, and can be many times the measured ones, above all on diamond, SiC and nitrides.", "warnings": ["Nothing tests how far the two crystals would react in time, or whether this interface could be grown. Other faces, endings or oxygen contents can give very different values."], "caution": "Some of these results are doubtful; see the notes after them.", "substrate": {"formula": "Ca2Ge", "space_group": "Pnma", "lattice_lengths_A": [7.615, 4.823, 8.999], "face": "(011)", "cells_in_the_ending": 1, "outer_planes_before_relaxing": "Ca₂, Ca₂Ge₂ at 1.1 Å, Ca₂Ge₂ at 2.5 Å", "on_the_relaxed_bare_face": "each element's outermost atom lies at a depth of 0.0 Å for Ca and 0.9 Å for Ge", "hse06_gap_eV": 0.69, "r2scan_rvv10_gap_without_spin_orbit_coupling_eV": 0.56, "spin_orbit_coupling_included": true, "bare_ionisation_energy_eV": 2.48, "bare_electron_affinity_eV": 1.79}, "film": {"formula": "CoSi", "space_group": "P2_13", "lattice_lengths_A": [4.376, 4.376, 4.376], "face": "(110)", "cells_in_the_ending": 1, "outer_planes_before_relaxing": "Si, CoSi at 0.6 Å, Co₂ at 1.4 Å, CoSi at 2.1 Å", "on_the_relaxed_bare_face": "each element's outermost atom lies at a depth of 0.0 Å for Si and 0.6 Å for Co", "note": "The lattice lengths are the unstrained crystal's, and the bare levels the strained film's.", "bare_work_function_eV": 5.05}, "fit": "3 cells of CoSi(110) on 1 of Ca₂Ge(011), with [1-11] along [100], in 77.8 Å² and 168 atoms; the film is strained by +0.5% and −4.8% in the plane and +1.8% along its normal", "values": {"electron_barrier_eV": 0.71, "hole_barrier_eV": -0.02, "work_of_separation_J_per_m2": 2.06, "shortest_distance_across_A": 2.45, "interface_dipole_eV": 2.55}, "standard_errors": {"electron_barrier_eV": 0.2, "hole_barrier_eV": 0.2, "interface_dipole_eV": 0.2}, "definitions": {"electron_barrier_eV": "The substrate's conduction edge less the Fermi level.", "hole_barrier_eV": "The Fermi level less the substrate's valence edge.", "work_of_separation_J_per_m2": "The energy to part the interface into two relaxed slabs, with the film still strained.", "shortest_distance_across_A": "The shortest distance between an atom of the substrate and one of the film.", "interface_dipole_eV": "How far joining raises the film's levels against the substrate's, from where a common vacuum level puts them.", "standard_errors": "Rough allowances for tied endings, a field in a slab, charge in r²SCAN's bands or a semimetal's gap on the k-mesh. They aren't statistical, and leave out the method's own error."}, "search": ["the learned potential PET-MAD, with D3's dispersion, relaxed 32 placings, and has a work of separation of 2.22 J/m² for this one", "Ca₂Ge ends, before relaxing and in one cell of its face, in Ca₂, Ca₂Ge₂ at 1.1 Å, Ca₂Ge₂ at 2.5 Å", "CoSi ends, before relaxing and in one cell of its face, in Si, CoSi at 0.6 Å, Co₂ at 1.4 Å, CoSi at 2.1 Å", "CoSi is chiral, and the search may have laid it in either hand"], "other_endings": [], "bonding": "shortest distance across 2.45 Å (Co–Ge, the film's atom first); contacts within 1.17 times their covalent radii and 0.7 Å of both atoms' shortest: Co–Ge 2.6 per nm² at 2.45–2.54 Å, Si–Ge 3.9 per nm² at 2.49–2.59 Å, Co–Ca 12.9 per nm² at 2.77–3.34 Å, Si–Ca 16.7 per nm² at 2.82–3.32 Å", "structure": {"cell_A": [[7.615, 0.0, 0.0], [0.0, 10.21, 0.0], [0.0, 0.0, 51.2]], "symbols": "Ca Ca Ca Ca Ge Ge Ge Ge Ca Ca Ca Ca Ca Ca Ca Ca Ge Ge Ge Ge Ca Ca Ca Ca Ca Ca Ca Ca Ge Ge Ge Ge Ca Ca Ca Ca Ca Ca Ca Ca Ge Ge Ge Ge Ca Ca Ca Ca Ca Ca Ca Ca Ge Ge Ge Ge Ca Ca Ca Ca Ca Ca Ca Ca Ge Ge Ge Ge Ca Ca Ca Ca Si Co Si Co Co Co Si Si Si Co Si Co Co Co Si Si Si Co Si Co Co Co Si Si Si Co Si Co Co Co Si Si Si Co Si Co Co Co Si Si Si Co Si Co Co Co Si Si Si Co Si Co Co Co Si Si Si Co Si Co Co Co Si Si Si Co Si Co Co Co Si Si Si Co Si Co Co Co Si Si Si Co Si Co Co Co Si Si Si Co Si Co Co Co Si Si", "substrate_atoms": 72, "positions_from_the_learned_potential_A": [[3.22, 3.78, 6.86], [0.57, 8.89, 6.87], [5.12, 6.64, 7.57], [6.3, 1.54, 7.57], [1.7, 1.37, 7.82], [2.11, 6.48, 7.81], [5.5, 4.05, 8.95], [5.92, 9.15, 8.95], [2.98, 9.11, 8.99], [0.83, 4.01, 9.0], [3.78, 2.02, 10.22], [0.03, 7.13, 10.23], [3.63, 5.88, 10.7], [0.18, 0.77, 10.7], [4.98, 8.99, 11.84], [6.44, 3.89, 11.84], [1.88, 3.68, 11.96], [1.93, 8.78, 11.96], [5.74, 6.45, 13.21], [5.68, 1.34, 13.21], [2.63, 1.13, 13.32], [1.17, 6.24, 13.32], [3.95, 4.22, 14.4], [7.47, 9.32, 14.4], [3.67, 8.19, 15.01], [0.14, 3.08, 15.01], [4.98, 1.06, 16.09], [6.44, 6.17, 16.09], [1.88, 5.95, 16.21], [1.93, 0.85, 16.21], [5.74, 8.73, 17.46], [5.68, 3.62, 17.46], [2.63, 3.41, 17.57], [1.17, 8.52, 17.57], [3.95, 6.5, 18.65], [7.47, 1.39, 18.65], [3.67, 0.25, 19.26], [0.14, 5.36, 19.26], [4.98, 3.34, 20.35], [6.44, 8.44, 20.35], [1.88, 8.23, 20.46], [1.93, 3.13, 20.46], [5.74, 0.8, 21.71], [5.68, 5.9, 21.71], [2.63, 5.69, 21.82], [1.17, 0.58, 21.82], [3.95, 8.77, 22.9], [7.47, 3.67, 22.9], [3.67, 2.53, 23.51], [0.14, 7.64, 23.51], [4.98, 5.62, 24.6], [6.44, 0.51, 24.6], [1.88, 0.3, 24.71], [1.93, 5.41, 24.71], [5.74, 3.07, 25.96], [5.68, 8.18, 25.96], [2.74, 7.92, 26.1], [1.16, 2.9, 26.05], [3.85, 0.78, 27.12], [7.38, 6.03, 27.2], [3.75, 4.81, 27.65], [0.16, 9.85, 27.48], [3.98, 7.62, 30.48], [6.64, 2.69, 28.98], [2.04, 2.59, 28.82], [1.69, 7.81, 28.81], [5.82, 5.32, 29.81], [6.48, 0.64, 31.16], [1.8, 0.29, 30.76], [1.23, 5.07, 30.34], [3.9, 3.39, 31.13], [7.1, 7.79, 30.71], [6.56, 7.03, 44.34], [2.35, 2.24, 43.75], [1.52, 4.28, 43.81], [2.4, 6.21, 43.08], [7.41, 5.42, 42.91], [3.43, 4.05, 42.17], [0.66, 7.45, 42.36], [1.6, 2.69, 41.65], [1.56, 5.23, 41.29], [7.43, 3.91, 40.66], [6.67, 5.96, 40.69], [7.45, 7.95, 40.01], [2.35, 3.69, 39.75], [0.89, 5.75, 39.12], [3.18, 5.76, 39.1], [6.68, 4.38, 38.54], [6.67, 6.92, 38.15], [2.37, 2.2, 37.55], [1.58, 4.26, 37.55], [2.37, 6.26, 36.92], [7.42, 5.39, 36.65], [3.44, 4.03, 36.01], [0.63, 7.47, 35.98], [1.61, 2.67, 35.39], [1.57, 5.22, 35.07], [7.42, 3.92, 34.45], [6.62, 6.0, 34.32], [7.47, 7.97, 33.76], [2.3, 3.74, 33.58], [0.86, 5.76, 32.97], [3.16, 5.74, 32.9], [6.53, 4.58, 32.18], [1.49, 0.22, 44.34], [4.89, 5.64, 43.75], [4.06, 7.68, 43.81], [4.94, 9.62, 43.08], [2.33, 8.82, 42.91], [5.97, 7.45, 42.17], [3.2, 0.64, 42.36], [4.14, 6.09, 41.65], [4.1, 8.63, 41.29], [2.35, 7.31, 40.66], [1.59, 9.36, 40.69], [2.37, 1.14, 40.01], [4.89, 7.1, 39.75], [3.43, 9.15, 39.12], [5.72, 9.16, 39.1], [1.6, 7.79, 38.54], [1.59, 0.12, 38.15], [4.91, 5.61, 37.56], [4.13, 7.67, 37.56], [4.92, 9.66, 36.9], [2.35, 8.8, 36.66], [5.98, 7.45, 36.01], [3.17, 0.66, 35.95], [4.15, 6.06, 35.41], [4.13, 8.6, 35.09], [2.35, 7.32, 34.55], [1.55, 9.42, 34.32], [2.39, 1.17, 33.69], [4.83, 7.1, 33.56], [3.42, 9.12, 33.01], [5.69, 9.1, 32.9], [1.73, 7.77, 32.4], [4.03, 3.63, 44.34], [7.43, 9.04, 43.75], [6.6, 0.88, 43.81], [7.48, 2.81, 43.08], [4.87, 2.01, 42.91], [0.89, 0.64, 42.17], [5.74, 4.04, 42.36], [6.68, 9.49, 41.65], [6.64, 1.83, 41.29], [4.89, 0.5, 40.66], [4.13, 2.56, 40.69], [4.91, 4.55, 40.01], [7.43, 0.29, 39.75], [5.96, 2.34, 39.12], [0.64, 2.35, 39.1], [4.14, 0.98, 38.54], [4.13, 3.52, 38.15], [7.45, 9.02, 37.55], [6.67, 0.87, 37.54], [7.45, 2.85, 36.88], [4.89, 1.98, 36.64], [0.89, 0.64, 35.99], [5.72, 4.06, 35.96], [6.7, 9.49, 35.38], [6.67, 1.83, 34.99], [4.91, 0.5, 34.49], [4.1, 2.58, 34.29], [4.91, 4.54, 33.78], [7.39, 0.32, 33.47], [6.02, 2.36, 32.83], [0.67, 2.44, 32.8], [4.23, 0.85, 32.33]], "relaxed_positions_A": [[3.22, 3.78, 6.86], [0.57, 8.89, 6.87], [5.12, 6.64, 7.57], [6.3, 1.54, 7.57], [1.7, 1.37, 7.82], [2.11, 6.48, 7.81], [5.5, 4.05, 8.95], [5.92, 9.15, 8.95], [2.98, 9.11, 8.99], [0.83, 4.01, 9.0], [3.78, 2.02, 10.22], [0.03, 7.13, 10.23], [3.63, 5.88, 10.7], [0.18, 0.77, 10.7], [4.98, 8.99, 11.84], [6.44, 3.89, 11.84], [1.88, 3.68, 11.96], [1.93, 8.78, 11.96], [5.74, 6.45, 13.21], [5.68, 1.34, 13.21], [2.63, 1.13, 13.32], [1.17, 6.24, 13.32], [3.95, 4.22, 14.4], [7.47, 9.32, 14.4], [3.67, 8.19, 15.01], [0.14, 3.08, 15.01], [4.98, 1.06, 16.09], [6.44, 6.17, 16.09], [1.88, 5.95, 16.21], [1.93, 0.85, 16.21], [5.74, 8.73, 17.46], [5.68, 3.62, 17.46], [2.63, 3.41, 17.57], [1.17, 8.52, 17.57], [3.95, 6.5, 18.65], [7.47, 1.39, 18.65], [3.67, 0.25, 19.26], [0.14, 5.36, 19.26], [4.98, 3.34, 20.35], [6.44, 8.44, 20.35], [1.88, 8.23, 20.46], [1.93, 3.13, 20.46], [5.74, 0.8, 21.71], [5.68, 5.9, 21.71], [2.63, 5.69, 21.82], [1.17, 0.58, 21.82], [3.95, 8.77, 22.9], [7.47, 3.67, 22.9], [3.67, 2.53, 23.51], [0.14, 7.64, 23.51], [4.98, 5.62, 24.6], [6.44, 0.51, 24.6], [1.88, 0.3, 24.71], [1.93, 5.41, 24.71], [5.74, 3.07, 25.96], [5.68, 8.18, 25.96], [2.74, 7.91, 26.08], [1.16, 2.91, 26.03], [3.86, 0.77, 27.11], [7.38, 6.04, 27.2], [3.75, 4.81, 27.66], [0.18, 9.86, 27.47], [3.97, 7.63, 30.52], [6.64, 2.7, 28.97], [2.04, 2.56, 28.82], [1.71, 7.81, 28.81], [5.81, 5.32, 29.86], [6.42, 0.61, 31.16], [1.78, 0.29, 30.75], [1.23, 5.07, 30.32], [3.87, 3.38, 31.16], [7.1, 7.8, 30.71], [6.56, 7.03, 44.4], [2.35, 2.24, 43.81], [1.52, 4.28, 43.87], [2.4, 6.21, 43.15], [7.41, 5.42, 42.97], [3.43, 4.05, 42.23], [0.66, 7.45, 42.42], [1.6, 2.69, 41.71], [1.56, 5.23, 41.35], [7.43, 3.91, 40.72], [6.67, 5.96, 40.75], [7.45, 7.95, 40.07], [2.35, 3.7, 39.81], [0.89, 5.75, 39.18], [3.18, 5.76, 39.16], [6.68, 4.38, 38.6], [6.67, 6.92, 38.21], [2.37, 2.2, 37.59], [1.58, 4.27, 37.6], [2.38, 6.26, 36.96], [7.41, 5.38, 36.68], [3.43, 4.03, 36.04], [0.62, 7.46, 36.03], [1.61, 2.67, 35.43], [1.57, 5.22, 35.1], [7.42, 3.93, 34.45], [6.62, 6.0, 34.35], [7.48, 7.96, 33.78], [2.28, 3.73, 33.6], [0.85, 5.75, 32.97], [3.15, 5.74, 32.94], [6.55, 4.57, 32.2], [1.49, 0.22, 44.4], [4.89, 5.64, 43.81], [4.06, 7.69, 43.87], [4.94, 9.62, 43.15], [2.33, 8.82, 42.97], [5.97, 7.45, 42.23], [3.2, 0.64, 42.42], [4.14, 6.09, 41.71], [4.1, 8.63, 41.35], [2.35, 7.31, 40.72], [1.59, 9.36, 40.75], [2.37, 1.14, 40.07], [4.89, 7.1, 39.81], [3.42, 9.15, 39.18], [5.71, 9.16, 39.16], [1.6, 7.79, 38.6], [1.59, 0.12, 38.21], [4.91, 5.6, 37.6], [4.13, 7.68, 37.6], [4.93, 9.66, 36.95], [2.35, 8.8, 36.69], [5.97, 7.44, 36.04], [3.18, 0.66, 35.99], [4.15, 6.06, 35.45], [4.14, 8.61, 35.12], [2.35, 7.32, 34.58], [1.55, 9.43, 34.36], [2.41, 1.17, 33.7], [4.8, 7.09, 33.56], [3.4, 9.12, 33.05], [5.69, 9.08, 32.94], [1.72, 7.77, 32.44], [4.02, 3.63, 44.4], [7.43, 9.04, 43.81], [6.6, 0.88, 43.87], [7.48, 2.81, 43.15], [4.87, 2.01, 42.97], [0.89, 0.64, 42.23], [5.74, 4.04, 42.42], [6.68, 9.49, 41.71], [6.63, 1.83, 41.35], [4.89, 0.5, 40.72], [4.13, 2.56, 40.75], [4.91, 4.55, 40.07], [7.43, 0.29, 39.81], [5.96, 2.34, 39.18], [0.64, 2.35, 39.16], [4.14, 0.98, 38.6], [4.13, 3.52, 38.21], [7.44, 9.02, 37.59], [6.66, 0.88, 37.59], [7.46, 2.85, 36.93], [4.89, 1.98, 36.66], [0.88, 0.64, 36.02], [5.71, 4.05, 36.0], [6.7, 9.48, 35.42], [6.67, 1.84, 35.02], [4.9, 0.51, 34.48], [4.11, 2.59, 34.32], [4.93, 4.54, 33.79], [7.38, 0.31, 33.49], [6.05, 2.36, 32.83], [0.69, 2.42, 32.8], [4.23, 0.82, 32.33]], "largest_force_eV_per_A": 0.018}, "notes_on_the_results": {"warnings": ["The Fermi level has reached r²SCAN's own valence band, whose carriers hold it back, so the barriers are less sure. The edges are read just behind the relaxed atoms.", "A negative barrier's size isn't reliable, since the edges were corrected after the charge had settled, and the k-mesh misses the band's extremum. It means that there is little or no barrier, and that the other is about the gap.", "The joined cell has rearranged, moving an atom of Ca in Ca₂Ge by 2.0 Å, and another search could end elsewhere.", "The crystals have begun to react or mix, and the values include that. These atoms have lost at least half of their shortest bonds to their own crystal, and are bonded to the other: 1 Ca of Ca₂Ge (from Ge to Si)."]}, "run_times": ["structure search with the learned potential PET-MAD and D3 (168 atoms): 518 s on 16 vCPUs (AMD EPYC).", "r²SCAN+rVV10 potentials and edges of a bulk crystal in our DFT code (12 atoms): 6 s on 16 vCPUs (AMD EPYC).", "HSE06 band edges of a bulk crystal in our DFT code (12 atoms): 10 s on 16 vCPUs (AMD EPYC).", "r²SCAN+rVV10 relaxation of a slab in our DFT code, 3 runs (72 to 168 atoms): 79 to 754 s each on 16 vCPUs (AMD EPYC, Intel Xeon).", "r²SCAN+rVV10 single point of a slab in our DFT code (168 atoms): 316 s on 60 vCPUs (Intel Xeon).", "r²SCAN+rVV10 single point of a slab in our DFT code, 2 runs (72 to 96 atoms): 89 to 94 s each on 16 vCPUs (AMD EPYC, Intel Xeon)."]}